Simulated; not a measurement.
{"formula": "Li2BaCu2P2", "space_group": "R-3m", "property": "Bader charges", "method": {"name": "r²SCAN, with Bader's analysis of the density", "program": "our DFT code", "known_error": "In our tests on over 100 crystals, our DFT code's and VASP's mean charges of an element differed by 0.01 e in the median, and by about 0.3 e at most, in perchlorates, where our DFT code's match a calculation with all the electrons."}, "notes": ["A Bader charge is not an oxidation state: in a salt it's usually smaller, and in an alloy it also counts how the atoms share the space.", "Our own script averages the atoms' charges, and gives any maximum of the density on a bond between two like atoms of a non-metal or metalloid to those atoms.", "Electrons between the atoms, as in an electride, count as an atom's unless the density has a maximum there."], "values": {"mean_charges_e": {"Li": 0.86, "Ba": 1.28, "Cu": -0.06, "P": -1.44}, "mean_basin_volumes_Å3": {"Li": 3.4, "Ba": 26.0, "Cu": 17.2, "P": 27.3}}, "structure": {"cell": {"a": 4.09, "c": 25.208}, "sites": [["Li", "6c", 0, 0, 0.1394], ["Ba", "3a", 0, 0, 0], ["Cu", "6c", 0, 0, 0.4317], ["P", "6c", 0, 0, 0.2412]], "relaxed_in": "r²SCAN", "starting_structure": "a guess, made by putting other elements into another crystal's structure, and relaxing or resizing it with learned potentials"}, "ground_state": {"method": "r²SCAN", "program": "our DFT code", "energy_above_hull_meV_per_atom": 0, "magnetic_order": "none"}, "run_times": {"this_property": ["Our DFT code, r²SCAN single point with Bader charges (7 atoms, 800 k-points): 29 s on 4 vCPUs (Intel Xeon)."]}}